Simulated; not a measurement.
{"material": "Pnma LaFeO₃(100) on Pm-3m SrTiO₃(110)", "family": "junctions of semiconductors and insulators", "design": {"substrate": "SrTiO3", "film": "LaFeO3", "fit": 1}, "method": "One abrupt interface between two stoichiometric slabs in vacuum, at 0 K, with the film strained to the substrate. Indices are on the axes of each space group's standard setting. Each crystal was relaxed beforehand in r²SCAN+rVV10 in VASP. The learned potential PET-MAD ranked its faces and endings, and with D3 chose the arrangement, and but for magnetic metals and some other magnets set the film's thinning and inner displacements and each slab's far face, which DFT holds as they are. r²SCAN+rVV10 in our DFT code (PAW, 480 eV, dipole correction) relaxed up to 6 Å on each side of the interface, and the same atoms of each slab alone, for up to three pairs of endings. The values are those of the pair with the highest work of separation less the cost of its two cuts, which is the potential's less what the bare slabs gain in DFT. Band edges are those of the unstrained bulk crystals in HSE06, plus any spin–orbit shift from r²SCAN in VASP, lined up by the atoms' potentials in each slab's middle, and followed to the interface along any field there.", "check_against_measurements": {"summary": "The valence offsets were compared with published measurements on 103 pairs, whatever face was measured, and the conduction offsets on 40, many of them derived from measured gaps. They were 0.91 and 0.93 eV off (root mean square). Half of the valence offsets were within 0.38 eV, but 19 missed by over 1 eV, and the worst by 3.9 eV. Sorted afterwards, those with a face that is said to be made neutral by a partly filled plane, or with a warning of a field, did no better than predicting no change, and those with a gap of over 6 eV were about 1.2 eV off. The work and the dipole are unchecked. About a fifth of the library was added after this comparison: most of its magnets, ordered alloys and semimetals, every crystal of over 24 atoms, and those with Pr, Nd or a noble gas.", "properties": {"valence offset": {"bar": "missed, with a mean error in a change of 0.92 eV, against a bar of 0.35 and 1.76 for predicting no change", "least_change_taken_as_resolved": "0.95 eV"}, "conduction offset": {"bar": "missed, with a mean error in a change of 0.70 eV, against a bar of 0.35 and 1.42 for predicting no change", "least_change_taken_as_resolved": "0.95 eV"}}}, "warnings": ["HSE06 can miss a magnet's gap by over 1 eV. It makes those of iron(III)'s and chromium(III)'s oxides too wide, and those of manganese(II)'s compounds too narrow.", "Nothing tests how far the two crystals would react in time, or whether this interface could be grown. Other faces, endings or oxygen contents can give very different values."], "caution": "Some of these results are doubtful; see the notes after them.", "substrate": {"formula": "SrTiO3", "space_group": "Pm-3m", "lattice_lengths_A": [3.902, 3.902, 3.902], "face": "(110)", "cells_in_the_ending": 1, "outer_planes_before_relaxing": "O, SrTiO at 1.4 Å, O₂ at 2.8 Å (the cut goes through a plane of O₂, and leaves it partly filled, with O)", "on_the_relaxed_bare_face": "each element's outermost atom lies at a depth of 0.0 Å for O, 1.0 Å for Ti and 1.0 Å for Sr", "hse06_gap_eV": 3.34, "r2scan_rvv10_gap_without_spin_orbit_coupling_eV": 2.27, "spin_orbit_coupling_included": true, "bare_ionisation_energy_eV": 7.16, "bare_electron_affinity_eV": 3.83}, "film": {"formula": "LaFeO3", "space_group": "Pnma", "lattice_lengths_A": [5.544, 7.82, 5.533], "face": "(100)", "cells_in_the_ending": 1, "outer_planes_before_relaxing": "O, O at 0.4 Å, LaFe₂O₂ at 1.5 Å, La at 1.7 Å (the cut goes through a plane of O₂, and leaves it partly filled, with O)", "on_the_relaxed_bare_face": "each element's outermost atom lies at a depth of 0.0 Å for O, 1.0 Å for Fe and 1.0 Å for La", "space_group_note": "The group is that without the spins. The cell was relaxed in a magnetic order of lower symmetry.", "note": "The lattice lengths are the unstrained crystal's, and the bare levels the strained film's.", "hse06_gap_eV": 3.66, "r2scan_rvv10_gap_without_spin_orbit_coupling_eV": 1.7, "spin_orbit_coupling_included": false, "bare_ionisation_energy_eV": 6.65, "bare_electron_affinity_eV": 2.99}, "fit": "1 cell of LaFeO₃(100) on 2 of SrTiO₃(110), with [001] along [1-10], in 43.1 Å² and 140 atoms; the film is strained by −0.2% and −0.3% in the plane and +0.2% along its normal", "values": {"valence_offset_eV": 0.65, "conduction_offset_eV": 0.97, "work_of_separation_J_per_m2": 2.9, "shortest_distance_across_A": 1.91, "interface_dipole_eV": 0.13, "alignment": "staggered (type II), with the lower conduction edge in SrTiO₃ and the higher valence edge in LaFeO₃"}, "standard_errors": {"work_of_separation_J_per_m2": 0.04, "interface_dipole_eV": 0.04, "shortest_distance_across_A": 0.02}, "definitions": {"valence_offset_eV": "The film's valence edge less the substrate's.", "conduction_offset_eV": "The film's conduction edge less the substrate's.", "work_of_separation_J_per_m2": "The energy to part the interface into two relaxed slabs, with the film still strained.", "shortest_distance_across_A": "The shortest distance between an atom of the substrate and one of the film.", "interface_dipole_eV": "How far joining raises the film's levels against the substrate's, from where a common vacuum level puts them.", "standard_errors": "Rough allowances for tied endings, a field in a slab, charge in r²SCAN's bands or a semimetal's gap on the k-mesh. They aren't statistical, and leave out the method's own error."}, "search": ["the learned potential PET-MAD, with D3's dispersion, relaxed 32 placings of 2 pairs of endings, and has a work of separation of 3.15 J/m² for this one", "SrTiO₃ ends, before relaxing and in one cell of its face, in O, SrTiO at 1.4 Å, O₂ at 2.8 Å (the cut goes through a plane of O₂, and leaves it partly filled, with O)", "LaFeO₃ ends, before relaxing and in one cell of its face, in O, O at 0.4 Å, LaFe₂O₂ at 1.5 Å, La at 1.7 Å (the cut goes through a plane of O₂, and leaves it partly filled, with O)", "the potential has no spin, and was given Ga in place of Fe"], "other_endings": ["in the same DFT with LaFeO₃ ending in O₂, LaFe₂O₂ at 1.2 Å, La at 1.4 Å, O₂ at 2.4 Å, which ranks 0.07 J/m² behind: valence offset +0.65 eV, conduction offset +0.98 eV, dipole +0.05 eV and work of separation 2.82 J/m², with a bare ionisation energy of 6.56 eV for LaFeO₃ and O–Ti nearest across (its joined cell's furthest atom, of O, moved 0.24 Å)", "another pair of endings ties with the first, in this ranking or in the potential's alone, so its values could have come first"], "bonding": "shortest distance across 1.91 Å (O–Ti, the film's atom first); contacts within 1.17 times their covalent radii and 0.7 Å of both atoms' shortest: O–Ti 4.6 per nm² at 1.91–1.92 Å, Fe–O 4.6 per nm² at 2.00–2.01 Å, La–O 9.3 per nm² at 2.51–2.86 Å, O–Sr 9.3 per nm² at 2.56–2.88 Å", "magnetism": ["bulk LaFeO₃ is antiferromagnetic, with 4.0 µB on Fe, which came lowest from 4 collinear starts in VASP's r²SCAN before it was relaxed, by 93 meV for each magnetic atom; longer and non-collinear orders weren't tried, and the real crystal's may differ", "in our DFT code's spheres, which differ from VASP's, its magnetic atoms nearest the interface have 3.8 µB on Fe, against 3.6 µB on Fe at the bare face; inside the slab they have 3.7 to 3.8 µB on Fe", "LaFeO₃'s cells are counted as magnetic ones, and its slab's moments needn't cancel", "LaFeO₃'s edges leave out spin–orbit coupling", "with spins started as in the bulk, the joined cell has 0.0 µB, and its parts 0.0"], "moments_of_the_structures_atoms_bohr_magnetons": [0.0, -0.0, -0.0, 0.0, -0.0, -0.0, -0.0, -0.0, 0.0, -0.0, -0.0, 0.0, -0.0, 0.0, -0.0, -0.0, 0.0, -0.0, -0.0, -0.0, -0.0, 0.0, -0.0, 0.0, -0.0, -0.0, -0.0, -0.0, 0.0, -0.0, -0.0, -0.0, -0.02, -0.0, -0.09, -0.0, -0.0, -0.0, 0.0, 0.0, 0.0, -0.0, 0.0, 0.0, 0.0, 0.0, 0.0, 0.0, 0.0, 0.0, 0.0, 0.0, 0.0, -0.0, 0.0, 0.0, 0.0, 0.0, 0.0, 0.0, 0.0, 0.0, 0.0, -0.0, 0.0, 0.0, 0.0, 0.02, 0.0, 0.09, -0.19, 0.19, -0.0, 0.01, 3.56, -3.55, -0.07, 0.0, -0.07, 0.05, 0.1, 0.06, -0.0, -0.02, -3.69, 3.68, -0.01, -0.0, -0.03, -0.02, 0.01, -0.03, -0.0, -0.0, 3.76, -3.72, -0.0, -0.0, 0.0, 0.01, 0.02, -0.0, -0.0, -0.01, -3.76, 3.76, -0.01, -0.0, 0.01, -0.0, -0.0, 0.01, -0.0, -0.0, 3.76, -3.76, -0.01, 0.0, 0.0, 0.01, 0.01, -0.01, -0.0, 0.0, -3.77, 3.77, -0.0, 0.0, -0.01, 0.0, -0.01, 0.01, -0.0, -0.0, 3.79, -3.79, 0.0, 0.0, 0.09, -0.09], "structure": {"cell_A": [[0.0, 5.518, 0.0], [-7.804, 0.0, 0.0], [0.0, 0.0, 51.2]], "symbols": "O Sr Ti O O O Sr Ti O O O Sr Ti O O O Sr Ti O O O Sr Ti O O O Sr Ti O O O Sr Ti O O O Sr Ti O O O Sr Ti O O O Sr Ti O O O Sr Ti O O O Sr Ti O O O Sr Ti O O O Sr Ti O O O O La O Fe Fe O La O O O O La O Fe Fe O La O O O O La O Fe Fe O La O O O O La O Fe Fe O La O O O O La O Fe Fe O La O O O O La O Fe Fe O La O O O O La O Fe Fe O La O O", "substrate_atoms": 70, "positions_from_the_learned_potential_A": [[-1.95, 4.44, 6.65], [-3.9, 0.07, 7.74], [-1.95, 3.03, 7.68], [-3.9, 2.6, 7.56], [-1.95, 1.2, 8.97], [-1.95, 3.96, 9.23], [-3.9, 2.79, 10.51], [-1.95, 0.07, 10.46], [-3.9, 5.5, 10.47], [-1.95, 4.14, 11.85], [-1.95, 1.38, 11.85], [-3.9, 0.0, 13.23], [-1.95, 2.76, 13.23], [-3.9, 2.76, 13.23], [-1.95, 1.38, 14.61], [-1.95, 4.14, 14.61], [-3.9, 2.76, 15.99], [-1.95, 0.0, 15.99], [-3.9, 0.0, 15.99], [-1.95, 4.14, 17.37], [-1.95, 1.38, 17.37], [-3.9, 0.0, 18.75], [-1.95, 2.76, 18.75], [-3.9, 2.76, 18.75], [-1.98, 1.36, 20.11], [-1.91, 4.12, 20.16], [-3.91, 2.76, 21.48], [-1.98, 0.0, 21.5], [-3.89, 5.41, 21.51], [-1.84, 4.19, 22.93], [-2.06, 1.45, 22.82], [-3.92, 0.0, 24.22], [-1.96, 2.74, 24.25], [-3.89, 2.97, 24.31], [-1.74, 4.01, 25.73], [-5.85, 4.44, 6.65], [-7.8, 0.07, 7.74], [-5.85, 3.03, 7.68], [-7.8, 2.6, 7.56], [-5.85, 1.2, 8.97], [-5.85, 3.96, 9.23], [-7.8, 2.79, 10.51], [-5.85, 0.07, 10.46], [-7.8, 5.5, 10.47], [-5.85, 4.14, 11.85], [-5.85, 1.38, 11.85], [0.0, 0.0, 13.23], [-5.85, 2.76, 13.23], [0.0, 2.76, 13.23], [-5.85, 1.38, 14.61], [-5.85, 4.14, 14.61], [0.0, 2.76, 15.99], [-5.85, 0.0, 15.99], [0.0, 0.0, 15.99], [-5.85, 4.14, 17.37], [-5.85, 1.38, 17.37], [0.0, 0.0, 18.75], [-5.85, 2.76, 18.75], [0.0, 2.76, 18.75], [-5.81, 1.36, 20.11], [-5.89, 4.12, 20.15], [-0.02, 2.76, 21.5], [-5.88, 0.0, 21.5], [-7.79, 0.11, 21.51], [-5.95, 4.18, 22.93], [-5.73, 1.43, 22.84], [-0.0, 5.49, 24.3], [-5.88, 2.74, 24.25], [-7.79, 2.56, 24.26], [-6.05, 4.04, 25.71], [-1.97, 3.49, 44.55], [-5.82, 1.71, 44.49], [-0.08, 2.62, 43.52], [-3.86, 5.35, 43.56], [-5.8, 0.17, 43.47], [-1.98, 5.12, 43.59], [-0.2, 0.23, 43.59], [-3.95, 2.71, 43.44], [-1.76, 4.25, 41.95], [-6.08, 4.03, 42.58], [-2.2, 1.47, 42.11], [-5.66, 1.17, 41.84], [-0.01, 5.5, 40.89], [-3.96, 3.16, 40.81], [-5.84, 2.75, 40.71], [-1.99, 2.8, 40.73], [-7.78, 2.47, 40.77], [-3.81, 0.05, 40.68], [-1.64, 4.27, 39.44], [-6.14, 4.32, 39.58], [-2.22, 1.57, 39.2], [-5.57, 1.55, 39.2], [-7.78, 2.8, 38.16], [-3.87, 5.16, 38.08], [-5.84, 0.0, 38.0], [-1.94, 0.01, 38.0], [-0.01, 0.37, 37.93], [-3.9, 2.73, 37.84], [-1.65, 3.96, 36.8], [-6.11, 3.98, 36.8], [-2.21, 1.22, 36.42], [-5.55, 1.2, 36.43], [-7.8, 5.49, 35.39], [-3.91, 3.13, 35.3], [-5.84, 2.76, 35.22], [-1.94, 2.76, 35.23], [-7.77, 2.4, 35.15], [-3.88, 0.04, 35.07], [-1.67, 4.31, 34.03], [-6.13, 4.33, 34.02], [-2.22, 1.57, 33.65], [-5.57, 1.55, 33.65], [-7.78, 2.8, 32.61], [-3.87, 5.16, 32.52], [-5.84, 0.0, 32.45], [-1.94, 0.01, 32.45], [-0.01, 0.37, 32.37], [-3.9, 2.73, 32.29], [-1.65, 3.96, 31.24], [-6.11, 3.98, 31.25], [-2.23, 1.21, 30.93], [-5.56, 1.23, 30.95], [-7.8, 5.48, 29.8], [-3.9, 3.11, 29.75], [-5.86, 2.74, 29.73], [-1.93, 2.74, 29.72], [-7.79, 2.38, 29.66], [-3.89, 0.03, 29.58], [-1.68, 4.25, 28.48], [-6.11, 4.23, 28.46], [-2.22, 1.51, 28.23], [-5.56, 1.48, 28.25], [-7.8, 2.77, 27.07], [-3.9, 5.18, 27.03], [-5.86, 0.0, 26.98], [-1.93, 0.0, 26.98], [-7.8, 0.34, 27.02], [-3.91, 2.75, 26.94], [-5.66, 1.35, 25.57], [-2.13, 1.33, 25.54]], "relaxed_positions_A": [[-1.95, 4.44, 6.65], [-3.9, 0.07, 7.74], [-1.95, 3.03, 7.68], [-3.9, 2.6, 7.56], [-1.95, 1.2, 8.97], [-1.95, 3.96, 9.23], [-3.9, 2.79, 10.51], [-1.95, 0.07, 10.46], [-3.9, 5.5, 10.47], [-1.95, 4.14, 11.85], [-1.95, 1.38, 11.85], [-3.9, 0.0, 13.23], [-1.95, 2.76, 13.23], [-3.9, 2.76, 13.23], [-1.95, 1.38, 14.61], [-1.95, 4.14, 14.61], [-3.9, 2.76, 15.99], [-1.95, 0.0, 15.99], [-3.9, 0.0, 15.99], [-1.95, 4.14, 17.37], [-1.95, 1.38, 17.37], [-3.9, 0.0, 18.75], [-1.95, 2.76, 18.75], [-3.9, 2.76, 18.75], [-1.98, 1.35, 20.1], [-1.91, 4.12, 20.15], [-3.91, 2.77, 21.48], [-1.97, 0.01, 21.51], [-3.89, 5.41, 21.5], [-1.84, 4.2, 22.93], [-2.06, 1.44, 22.81], [-3.91, 0.01, 24.21], [-1.95, 2.74, 24.25], [-3.89, 2.99, 24.3], [-1.72, 3.99, 25.74], [-5.85, 4.44, 6.65], [-7.8, 0.07, 7.74], [-5.85, 3.03, 7.68], [-7.8, 2.6, 7.56], [-5.85, 1.2, 8.97], [-5.85, 3.96, 9.23], [-7.8, 2.79, 10.51], [-5.85, 0.07, 10.46], [-7.8, 5.5, 10.47], [-5.85, 4.14, 11.85], [-5.85, 1.38, 11.85], [0.0, 0.0, 13.23], [-5.85, 2.76, 13.23], [0.0, 2.76, 13.23], [-5.85, 1.38, 14.61], [-5.85, 4.14, 14.61], [0.0, 2.76, 15.99], [-5.85, 0.0, 15.99], [0.0, 0.0, 15.99], [-5.85, 4.14, 17.37], [-5.85, 1.38, 17.37], [0.0, 0.0, 18.75], [-5.85, 2.76, 18.75], [0.0, 2.76, 18.75], [-5.82, 1.36, 20.1], [-5.89, 4.12, 20.15], [-0.01, 2.76, 21.49], [-5.88, 0.01, 21.5], [-7.8, 0.1, 21.51], [-5.95, 4.18, 22.92], [-5.73, 1.43, 22.82], [-0.01, 5.49, 24.3], [-5.88, 2.74, 24.25], [-7.8, 2.54, 24.25], [-6.07, 4.0, 25.72], [-1.97, 3.47, 44.64], [-5.82, 1.7, 44.58], [-0.09, 2.6, 43.61], [-3.86, 5.33, 43.65], [-5.8, 0.15, 43.57], [-1.98, 5.11, 43.68], [-0.21, 0.22, 43.69], [-3.96, 2.69, 43.54], [-1.77, 4.23, 42.05], [-6.09, 4.01, 42.67], [-2.2, 1.45, 42.2], [-5.66, 1.15, 41.93], [-0.02, 5.48, 40.98], [-3.96, 3.14, 40.9], [-5.84, 2.74, 40.81], [-1.99, 2.78, 40.83], [-7.78, 2.45, 40.87], [-3.81, 0.03, 40.78], [-1.64, 4.25, 39.53], [-6.14, 4.3, 39.67], [-2.23, 1.56, 39.3], [-5.57, 1.53, 39.29], [-7.79, 2.78, 38.26], [-3.87, 5.14, 38.17], [-5.84, -0.01, 38.1], [-1.94, -0.01, 38.1], [-0.01, 0.35, 38.02], [-3.9, 2.71, 37.94], [-1.65, 3.94, 36.89], [-6.11, 3.97, 36.9], [-2.21, 1.21, 36.52], [-5.56, 1.18, 36.53], [-7.8, 5.47, 35.48], [-3.91, 3.11, 35.39], [-5.84, 2.75, 35.32], [-1.94, 2.75, 35.32], [-7.77, 2.39, 35.24], [-3.89, 0.03, 35.16], [-1.67, 4.29, 34.12], [-6.13, 4.31, 34.12], [-2.23, 1.56, 33.75], [-5.57, 1.53, 33.74], [-7.79, 2.78, 32.7], [-3.87, 5.14, 32.62], [-5.84, -0.01, 32.54], [-1.94, -0.01, 32.54], [-0.01, 0.35, 32.47], [-3.9, 2.71, 32.38], [-1.65, 3.94, 31.34], [-6.11, 3.97, 31.34], [-2.25, 1.19, 30.97], [-5.54, 1.21, 30.99], [-7.8, 5.48, 29.89], [-3.9, 3.16, 29.82], [-5.85, 2.75, 29.77], [-1.94, 2.75, 29.78], [-7.79, 2.35, 29.69], [-3.9, 0.03, 29.62], [-1.64, 4.27, 28.53], [-6.15, 4.26, 28.52], [-2.25, 1.53, 28.24], [-5.53, 1.51, 28.26], [-7.8, 2.77, 27.1], [-3.9, 5.15, 27.07], [-5.87, 0.01, 27.01], [-1.93, 0.01, 27.01], [-7.8, 0.38, 27.02], [-3.9, 2.75, 26.92], [-5.63, 1.35, 25.54], [-2.16, 1.33, 25.53]], "largest_force_eV_per_A": 0.063}, "notes_on_the_results": {"warnings": ["SrTiO₃'s bare levels, and so the dipole, are those of its partly filled plane, and may be far from a real surface's. So may the line-up, where the crystals hardly bond.", "LaFeO₃'s bare levels, and so the dipole, are those of its partly filled plane, and may be far from a real surface's. So may the line-up, where the crystals hardly bond.", "The joined cell has rearranged, moving an atom of O in LaFeO₃ by 2.7 Å, and another search could end elsewhere."]}, "run_times": ["structure search with the learned potential PET-MAD and D3 (140 atoms): 394 s on 16 vCPUs (Intel Xeon).", "r²SCAN+rVV10 potentials and edges of a bulk crystal in our DFT code, 2 runs (5 to 20 atoms): 4 to 11 s each on 16 vCPUs (AMD EPYC).", "HSE06 band edges of a bulk crystal in our DFT code, 2 runs (5 to 20 atoms): 5 to 29 s each on 16 vCPUs (AMD EPYC, Intel Xeon).", "r²SCAN+rVV10 relaxation of a slab in our DFT code, 5 runs (70 to 140 atoms): 63 to 1,471 s each on 16 vCPUs (AMD EPYC, Intel Xeon).", "r²SCAN+rVV10 single point of a slab in our DFT code, 5 runs (70 to 140 atoms): 58 to 442 s each on 16 vCPUs (AMD EPYC, Intel Xeon)."]}